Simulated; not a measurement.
{"formula": "Zr6RhS2", "space_group": "Pnnm", "property": "plasma frequency and Fermi velocity", "method": {"name": "r²SCAN", "program": "The DFT code and BoltzTraP2 26.3.1", "known_error": "In our tests on 28 metals, its plasma frequencies missed the measured ones by 13% in the median and were mostly too high, most of all in the magnets Fe and FeSn, at 1.7 and 2.6 times the measured."}, "notes": ["BoltzTraP2 interpolated the bands from 159 irreducible k-points. The sums over the Fermi surface are at 300 K, without spin–orbit coupling. The plasma frequency is Drude's, unscreened. All electrons are taken to have one mean free path λ, which isn't calculated. Correlations that make electrons heavier are left out."], "structure": {"cell": {"a": 12.909, "b": 15.664, "c": 3.464}, "sites": [["Zr", "4g", 0.0227, 0.104, 0], ["Zr", "4g", 0.0814, 0.5795, 0], ["Zr", "4g", 0.3026, 0.707, 0], ["Zr", "4g", 0.3354, 0.4791, 0], ["Zr", "4g", 0.3778, 0.9111, 0], ["Zr", "4g", 0.4186, 0.2514, 0], ["Rh", "4g", 0.2619, 0.0874, 0], ["S", "4g", 0.0674, 0.2865, 0], ["S", "4g", 0.1864, 0.8462, 0]], "relaxed_in": "r²SCAN", "starting_structure": "a guess, made by putting other elements into another crystal's structure, and relaxing or resizing it with learned potentials"}, "values": {"plasma_frequency_eV": 2.48, "rms_fermi_velocity_1e5_m_per_s": 2.55, "resistivity_times_mean_free_path_1e-16_ohm_m2": 23.2, "lowest_plasma_frequency_eV": 1.22, "highest_plasma_frequency_eV": 3.86, "resistivity_times_mean_free_path_along_best_axis_1e-16_ohm_m2": 10.7, "resistivity_times_mean_free_path_along_worst_axis_1e-16_ohm_m2": 67.1}, "ground_state": {"method": "r²SCAN", "program": "dft", "energy_above_hull_meV_per_atom": 2, "magnetic_order": "none"}, "notes_on_the_results": {"notes": ["The plasma frequency is 3.86 eV along c, 1.42 along a and 1.22 along b, with a root mean square of 2.48. On their own k-mesh, these sums have 0.70 states per eV and atom at the Fermi level.", "The resistivity times λ is 10.7 × 10⁻¹⁶ Ω m² along c, 48.8 along a and 67.1 along b, with a harmonic mean of 23.2."]}, "run_times": {"this_property": ["r²SCAN single point with band energies, 5 runs (36 atoms, 99 k-points): from 62 s (bands at 32 k-points) to 7.5 min (bands at 320 k-points) on 16 vCPUs (Intel Xeon), summing to 18 min.", "BoltzTraP2, band interpolation and Boltzmann transport, 3 runs (36 atoms, 24 bands): from 3 s (32 irreducible k-points) to 3 s (159 irreducible k-points) on 4 vCPUs (AMD EPYC), summing to 9 s.", "Together these used 4.9 vCPU-hours."]}}